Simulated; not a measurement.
{"formula": "TlAlP2S7", "space_group": "C2", "property": "band gap", "method": {"name": "HSE06, without phonons or spin–orbit coupling, but for the values that name the coupling", "program": "dft", "known_error": "In our tests on 150 semiconductors to which it gave 1 to 4 eV, HSE06 missed the measured gap by 0.3 eV on average, and was up to about 1 eV too narrow in ionic ones."}, "notes": ["The change that spin–orbit coupling makes to the gap is from HSE06 made self-consistent with it.", "In our tests on 16 gaps under 4 eV, HSE06 with the coupling was 0.2 eV narrower than measured on average, and it can be 1 eV narrower in an ionic crystal.", "Coordinates of k are in the reciprocal axes of the conventional cell."], "values": {"band_gap_eV": 3.19, "gap_type": "indirect", "valence_top_at": "zone-boundary point k = (0, 0, 0.5)", "conduction_bottom_at": "Γ", "least_direct_gap_eV": 3.4, "least_direct_gap_at": "Γ", "band_gap_with_spin_orbit_eV": 3.12, "least_direct_gap_with_spin_orbit_eV": 3.33}, "structure": {"cell": {"a": 8.556, "b": 9.655, "c": 6.385, "beta": 96.86}, "sites": [["Tl", "2a", 0, 0, 0], ["Al", "2b", 0, 0.6035, 0.5], ["P", "4c", 0.2025, 0.2567, 0.5768], ["S", "2b", 0, 0.1274, 0.5], ["S", "4c", 0.1454, 0.4305, 0.726], ["S", "4c", 0.1634, 0.6304, 0.2214], ["S", "4c", 0.1808, 0.7746, 0.6785]], "relaxed_in": "r²SCAN", "starting_structure": "a guess, made by putting other elements into another crystal's structure, and relaxing or resizing it with learned potentials"}, "ground_state": {"method": "r²SCAN", "program": "dft", "energy_above_hull_meV_per_atom": 1, "band_gap_eV": 2.54, "band_gap_with_spin_orbit_eV": 2.47, "magnetic_order": "none"}, "run_times": {"this_property": ["HSE06 single point with band energies (11 atoms, 36 k-points, bands at 8 k-points): 40 s on 16 vCPUs (Intel Xeon).", "HSE06 single point (11 atoms, 18 k-points): 7 s on 16 vCPUs (AMD EPYC).", "HSE06+SOC single point (11 atoms, 18 k-points): 33 s on 16 vCPUs (AMD EPYC).", "Together these used 21 vCPU-minutes."]}}